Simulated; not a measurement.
{"series": "The size of Ag on a site of Ga in crystals with a gap, at the charge -2", "what_changes": "the host", "about": "These values are gathered from the members' own records, and the series may have further members that aren't given here. A pair of members is compared in the methods that have both. The methods disagree on it if two put it in opposite orders, each by more than any stated margin, and it's otherwise too close to tell if one is within that margin. Signs are counted likewise. A percentage is null where the mean size is within the margin. Agreement between methods doesn't show that they're right.", "quantities": [{"quantity": "the relaxation volume with the Fermi level tied to the valence band's edge, in Å³", "methods_and_checks": ["Plane-wave PAW DFT, from supercells' stresses, with each method on its own lattice. Against measurements, and as a share of their mean size, HSE06 missed the volumes of 12 dopants in Si, Ge, GaAs and diamond by 20% on average, the pressure shifts of 16 levels in Si, Ge, GaAs and InP by 19%, and the traceless dipoles of 6 defects in Si and diamond by 26%, with every clear sign right. Most of those levels' shifts are largely the band's own. No other host was checked, and so no oxide or nitride."], "members": [{"member": "In0.5Ga0.5As ordered in (001) planes", "HSE06": 7.9, "DD-r²SCAN": 7.6, "r²SCAN": 7.2}, {"member": "wurtzite GaN", "HSE06": 9.8, "DD-r²SCAN": 9.7, "r²SCAN": 9.4, "HSEsol": 9.1}, {"member": "zinc-blende GaAs", "HSE06": 7.4, "DD-r²SCAN": 7.3, "r²SCAN": 7.1}, {"member": "zinc-blende GaP", "HSE06": 5.3, "DD-r²SCAN": 5.3, "r²SCAN": 4.9}], "agreement": {"margin": 0.7, "all methods": {"on_each_member's_sign": {"agree": 4, "disagree": 0}, "on_each_pair's_order": {"agree": 5, "disagree": 0, "too_close_to_tell": 1}}, "DD-r²SCAN against HSE06": {"on_each_member's_sign": {"agree": 4, "disagree": 0}, "on_each_pair's_order": {"agree": 5, "disagree": 0, "too_close_to_tell": 1}, "mean_difference": -0.125, "mean_absolute_difference_as_percent_of_the_mean_size": 1.6, "mean_absolute_difference_in_changes_between_members_as_percent_of_their_mean_size": 6.4}, "r²SCAN against HSE06": {"on_each_member's_sign": {"agree": 4, "disagree": 0}, "on_each_pair's_order": {"agree": 5, "disagree": 0, "too_close_to_tell": 1}, "mean_difference": -0.45, "mean_absolute_difference_as_percent_of_the_mean_size": 5.9, "mean_absolute_difference_in_changes_between_members_as_percent_of_their_mean_size": 8.6}}}]}